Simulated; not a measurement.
{"property": "binding of a point defect to a dislocation", "host": "Mo", "host_structure": "bcc", "dislocation": "1/2⟨111⟩ edge dislocation", "burgers_vector": "1/2⟨111⟩, 2.71 Å long", "line": "⟨112⟩", "glide_plane": "{110}", "defect": "Si in place of Mo", "series": ["Substitutes for Mo, and its vacancy, at the 1/2⟨111⟩ edge dislocation in Mo, by defect", "Si in place of Mo at the dislocations of Mo, by dislocation", "Substitutional Si at the 1/2⟨111⟩ edge dislocation in bcc elements, by host"], "definition": "The defect's energy in the perfect crystal less that at its best place found at the core, each over the same cell without it, so that a positive value means attraction. The defect is defined by the atoms added and removed, and may take any shape.", "cell": "A periodic cell of 609 atoms, 7.7 Å long along the line, has two straight dislocations of opposite sign. Each lies 24 Å from the nearest other, and the cell was strained to cancel its mean normal stresses across the line, which leaves shear stresses of up to 0.1 GPa. One dislocation takes the defect.", "method": "Plane-wave PAW DFT in our DFT code, at 0 K, with no vibrations or spin–orbit coupling. Every run has a cutoff of 330 eV (the middle of its fade, and below the program's default for many elements) and Gaussian smearing of 0.25 eV. PBEsol relaxed the structures, at its own lattice. The values in r²SCAN and RPBE are single points on those, scaled to each one's own volume. Each supercell's energy follows our DFT code's search for lower electronic states, magnetic ones included. The reference is a perfect supercell of 216 atoms with the same length along the line. Forces are under 0.02 eV/Å, with the atoms over 11 Å across the line from the defect held, on a 1×1×2 k-mesh that is shifted by a quarter step. Half-shifted meshes of 2×2×8 and 3×3×8 in the two cells, run from the same moments with no new search, change PBEsol's binding by +0.11 eV, which is added to each method's value. They also decide between places within 0.08 eV.", "search": "At the core the learned potential PET-MAD made 48 relaxations, from unlike sites and from random leaps. DFT relaxed 6 structures: the lowest of those and some sites picked for their strain or bonding. The perfect crystal was searched likewise, with 1 in DFT.", "known_errors": "This kind of calculation narrowly missed its check against measurements. r²SCAN gave 9 of 13 bindings within a factor of 1.5 (median error 18%), while H in Al, N in Fe, O in Ta and Ag in Al were 36 to 70% too weak. Differences between like cases had 13 of 16 signs right, but a median error of 53%, where 50% was allowed. That covers only the hosts Al, Fe, Ni, Cu, Ag, Ta and W. In a test with embedded-atom potentials, this cell bound a vacancy 6% more strongly in W and 2% more strongly in Fe than a cell over twice as wide. In 5 DFT repeats, a line at least half as long again changed the binding by 0.015 eV (3%) on average. In 11 random cases, a search twice as wide and from another seed changed none by over 0.03 eV (3%). On nine bindings in Al, Cu, Mo and W, eight of them in smaller cells, r²SCAN in VASP differed by 0.012 eV (2%) on average, and by at most 0.035 eV (9%). On 27 in Al, Nb and Ta it differed by 0.029 eV (4%) on average, and most for Fe, whose moments differed too: by 0.12 eV (14%) in Ta, and by 0.23 eV in Nb, where our DFT code found no binding. In 58 tests of r²SCAN, PBEsol and RPBE on small cells, these settings gave forces within 0.5% of those at 600 eV with the default cores.", "binding_energy_eV": {"PBEsol": 1.04, "r²SCAN": 1.14, "RPBE": 1.05}, "agreement": "All find attraction. They span 0.10 eV, or 9% of their mean size.", "by_place": {"about": "PBEsol's binding at each unlike place that it relaxed, on the relaxations' mesh, plus the finer meshes' change of the best place's binding. So the other rows can be 0.1 eV off.", "columns": ["x from the core's middle (Å)", "y", "the clean site's volume (% over the crystal's)", "nearest atoms", "binding (eV)"], "rows": [[-0.2, -0.7, -3.3, "12 Mo at 2.44–3.00 Å", 1.04], [0.7, -0.7, -3.4, "12 Mo at 2.43–3.02 Å", 1.02], [-1.9, -0.7, -2.7, "11 Mo at 2.43–3.01 Å", 0.87], [-0.2, -2.9, -4.9, "14 Mo at 2.58–3.09 Å", 0.31], [0.4, 1.8, 15.5, "9 Mo at 2.59–3.18 Å", 0.24], [-4.7, -13.9, 0.0, "14 Mo at 2.71–3.12 Å", -0.01, "between the dislocations"]]}, "structures_in_PBEsol": {"about": "Of the main states. Atoms are given in Å from the guest, with z along the line, and at the core y normal to {110}. The crystal's nearest neighbours are 2.71 Å apart. A Löwdin charge depends on its basis, and suits only a comparison of the two places.", "clean_core": {"atoms_unlike_the_crystal's_by_common_neighbour_analysis_in_7.67_ang_of_line": {"other": 12}}, "at_the_core": {"ang_from_the_core's_middle": 0.7, "side": "the extra half-plane's (compressed)", "clean_site's_Voronoi_volume_percent_over_the_crystal's": -3.3, "nearest_atoms": "12 Mo at 2.44–3.00 Å", "ang_off_its_site": 0.07, "host_atoms_that_moved_over_0.3_bonds": 0, "Lowdin_charge_e": -0.32, "moment_added_to_the_cell_muB": 0.0, "atoms": ["Si 0.00 0.00 0.00", "Mo 2.43 0.19 0.08", "Mo -2.43 0.20 -0.07", "Mo 0.86 -2.16 -1.26", "Mo -0.87 -2.15 1.27", "Mo -0.81 0.07 -2.58", "Mo 0.81 0.07 2.58", "Mo 0.54 2.37 1.24", "Mo -0.60 2.37 -1.24", "Mo 1.60 0.11 -2.46", "Mo -1.60 0.12 2.47", "Mo -1.71 -2.10 -1.27", "Mo 1.70 -2.11 1.29", "Mo 2.68 2.50 -1.23", "Mo -2.71 2.51 1.25"]}, "in_the_perfect_crystal": {"nearest_atoms": "14 Mo at 2.71–3.10 Å", "ang_off_its_site": 0.0, "host_atoms_that_moved_over_0.3_bonds": 0, "Lowdin_charge_e": -0.33, "moment_added_to_the_cell_muB": 0.0, "atoms": ["Si 0.00 0.00 0.00", "Mo -0.90 2.21 1.28", "Mo 0.90 -2.21 -1.28", "Mo -0.91 -2.22 1.28", "Mo 0.91 2.22 -1.28", "Mo 2.72 0.00 0.01", "Mo -2.72 0.00 -0.01", "Mo 0.91 0.00 2.56", "Mo -0.91 0.00 -2.56", "Mo 1.78 -2.19 1.27", "Mo -1.78 2.19 -1.27", "Mo 1.79 2.19 1.26", "Mo -1.79 -2.19 -1.26", "Mo -1.79 0.00 2.53", "Mo 1.79 0.00 -2.53"]}}, "run_times": ["PBEsol relaxation of the host alone in the dipole's cell, with a search for lower electronic states, in our DFT code (609 atoms): 185 s on one H200.", "a search of a defect's sites and shapes, with the learned potential PET-MAD, 2 runs (216 to 609 atoms): 85 to 207 s each on 16 vCPUs (AMD EPYC).", "PBEsol relaxation of the defect in the dipole's cell, with a search for lower electronic states, in our DFT code, 5 runs (609 atoms): 153 to 180 s each on one H200.", "PBEsol relaxation of the defect in the dipole's cell, with a search for lower electronic states, in our DFT code (609 atoms): 156 s on one H100.", "PBEsol single point of the host alone in the dipole's cell, on a finer mesh, in our DFT code (609 atoms): 98 s on one H100.", "PBEsol single point of the defect in the dipole's cell, on a finer mesh, in our DFT code, 2 runs (609 atoms): 86 to 87 s each on one H200.", "r²SCAN single point of the defect in the dipole's cell, with a search for lower electronic states, in our DFT code (609 atoms): 337 s on one H200.", "r²SCAN single point of the host alone in the dipole's cell, with a search for lower electronic states, in our DFT code (609 atoms): 339 s on one H100.", "RPBE single point of the defect in the dipole's cell, with a search for lower electronic states, in our DFT code (609 atoms): 146 s on one H200.", "RPBE single point of the host alone in the dipole's cell, with a search for lower electronic states, in our DFT code (609 atoms): 151 s on one H200.", "PBEsol relaxation of the host alone in the perfect supercell, with a search for lower electronic states, in our DFT code (216 atoms): 730 s on 16 vCPUs (AMD EPYC).", "PBEsol relaxation of the defect in the perfect supercell, with a search for lower electronic states, in our DFT code (216 atoms): 817 s on 16 vCPUs (AMD EPYC).", "PBEsol single point of the host alone in the perfect supercell, on a finer mesh, in our DFT code (216 atoms): 25 s on one H200.", "PBEsol single point of the defect in the perfect supercell, on a finer mesh, in our DFT code (216 atoms): 27 s on one H200.", "r²SCAN single point of the defect in the perfect supercell, with a search for lower electronic states, in our DFT code (216 atoms): 1,302 s on 16 vCPUs (AMD EPYC).", "r²SCAN single point of the host alone in the perfect supercell, with a search for lower electronic states, in our DFT code (216 atoms): 1,361 s on 16 vCPUs (AMD EPYC).", "RPBE single point of the defect in the perfect supercell, with a search for lower electronic states, in our DFT code (216 atoms): 692 s on 16 vCPUs (AMD EPYC).", "RPBE single point of the host alone in the perfect supercell, with a search for lower electronic states, in our DFT code (216 atoms): 723 s on 16 vCPUs (AMD EPYC)."]}